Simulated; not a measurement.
{"subject": "Diffusion of the N vacancy along the Σ5 (210)[001] symmetric tilt boundary of ZrN (rock salt)", "series": ["Vacancies, alone or with a guest, diffusing along the Σ5 (210)[001] symmetric tilt boundary of ZrN (rock salt), in which the moving element changes", "Diffusion of the N vacancy along grain boundaries of ZrN (rock salt), in which the boundary changes"], "method": "Plane-wave PAW r²SCAN, at a cutoff of 510 eV, with no spin–orbit coupling, zero-point energy, tunnelling or entropy. The periodic cell has 144 sites and one defect, 8.6 Å from its images. Its size is fixed, as are the atoms at its second boundary, 13.4 Å away. The perfect crystal's cell has 128 sites, and meshes that are about as dense. A learned potential proposed the defect's forms and the hops between them, some of several atoms at once, within about 4.5 Å of the boundary. An optimiser of ours then relaxed on r²SCAN's forces the forms that might be lowest, and the forms and saddles of the lowest routes, aiming at 0.03 eV/Å, on 5 k-points and with a Gaussian smearing of 0.25 eV. Those runs had no spin. Hops in which atoms pass from site to site in a ring round the cell were left out. Each relaxed hop was traced from end to end, in steps that move no atom by more than about 1 Å, so a short one may have no points but its ends and its top. No frequencies were calculated. Each energy is a single point on 29 k-points, with a search for lower electronic states, extrapolated from a smearing of 0.15 eV. There the program solves a few k-points and interpolates to the rest, and the search's trials take a coarser mesh. The other methods are such single points on r²SCAN's deciding structures, on 29 k-points, scaled to their own volume of ZrN: PBEsol (480 eV, lengths × 0.9925) and RPBE (480 eV, lengths × 1.0074). Lengths, charges and moments are r²SCAN's. A route is a chain of hops that carries the defect on without end, at least partly along the named direction, and its migration barrier is its highest point over that defect's lowest form. Of the host's atoms only N was sent from site to site, so forms and routes with antisites weren't sought, though any that turned up count. They could raise or lower the barrier. The clean boundary has the crystal's composition, and a strongly bound defect may mean that a real one doesn't. Each migration barrier counts from the lowest state in its own cell, so where the boundary binds the mover it can have a higher one than the crystal and still carry more.", "known_errors": "In random cases without a gap, a second search, twice as hard and on another potential, changed the easiest direction's value by 0.03 eV on average (2% of the mean value), and by over 0.1 eV in 4 of 32, and the other direction's by 0.02 eV on average (1% of the mean value), and by over 0.1 eV in 3 of 32. In tests, mostly of metals' grain boundaries, a new search in a cell of about twice the area changed the easiest direction's value by 0.15 eV on average (8% of the mean value), and by over 0.1 eV in 7 of 12, and the other direction's by 0.13 eV on average (6% of the mean value), and by over 0.1 eV in 3 of 11. One ordered boundary or interface at 0 K isn't a real one, which is more disordered and has many routes.", "lab_check": "Too few measurements could be compared to pass or fail our migration barriers in conducting compounds. The mean error of r²SCAN was 1.56 eV for 3 loosely measured activation energies of guests in films of TiN (205% of their size, with all of ours too high). Such measurements disagree widely, and a film may have open gaps between its grains.", "clean_boundary": {"method": "r²SCAN", "crystal": "rock salt", "sigma": 5, "disorientation_deg": 36.87, "energy_J_m2": 1.931, "excess_volume_A": 1.07, "work_of_separation_J_m2": 2.58, "roomiest_hole_radius_A": 2.63, "roomiest_hole_radius_in_the_bulk_A": 1.99, "repeat_in_coincidence_cells": 1, "found_by": "A search of 1,109 trials on interatomic potentials, ranked by the learned PET-MAD, varied the grains' slide, the boundary's number of atoms and its repeat, at the crystal's composition. r²SCAN relaxed the lowest candidates, and this is the lowest of those that ended soundly, or the simplest that ties with it. Another form lies within 3% of its energy."}, "in_the_perfect_crystal": [{"defect": "the N vacancy", "searched": {"PET-MAD": {"starts": 5, "forms": 2, "paths": 26}, "r²SCAN": {"forms": 2, "paths": 3, "further_tops_looked_at": 2}}, "forms": [{"form": "A", "emptiest_N_site_before_it_was_emptied": {"neighbours_A": {"Zr": [2.29, 2.29, 2.29, 2.29, 2.29, 2.29]}, "next_atom_beyond_those_A": 3.24, "Voronoi_volume_A3": 12.1}, "nearest_atom_to_that_site_now_A": 2.33, "over_the_lowest_form_eV": {"r²SCAN": 0.0}}, {"form": "B", "emptiest_N_site_before_it_was_emptied": {"neighbours_A": {"Zr": [2.29, 2.29, 2.29, 2.29, 2.29, 2.29]}, "next_atom_beyond_those_A": 3.24, "Voronoi_volume_A3": 12.1}, "nearest_atom_to_that_site_now_A": 1.83, "host_atoms_well_off_their_sites": 1, "over_the_lowest_form_eV": {"r²SCAN": 3.31}}], "main_hops": [{"hop": 1, "between_forms": ["B", "A"], "atoms_that_move_A": [["N", 1.83]], "N_at_the_top": {"neighbours_A": {"Zr": [1.97, 1.97, 2.11, 2.44], "N": [2.55, 2.55]}, "next_atom_beyond_those_A": 3.17, "Voronoi_volume_A3": 13.0, "Bader_charge_e": -1.72}, "top_over_its_two_ends_eV": {"r²SCAN": [0.2, 3.51]}, "top_over_the_lowest_form_eV": {"r²SCAN": 3.51}}], "lowest_route_in_any_direction": {"hops_in_a_repeat": 2, "repeat_A": 3.24, "highest_hop": 1, "migration_barrier_eV": {"r²SCAN": 3.51, "PBEsol": 3.62, "RPBE": 3.22}}}], "at_the_boundary": [{"defect": "the N vacancy", "searched": {"PET-MAD": {"starts": 20, "forms": 17, "paths": 139}, "r²SCAN": {"forms": 9, "paths": 8, "further_tops_looked_at": 4}}, "forms": [{"form": "A", "emptiest_N_site_before_it_was_emptied": {"height_A": 2.1, "neighbours_A": {"Zr": [2.14, 2.2, 2.29, 2.29, 2.29]}, "next_atom_beyond_those_A": 3.16, "Voronoi_volume_A3": 15.7}, "nearest_atom_to_that_site_now_A": 2.25, "over_the_lowest_form_eV": {"r²SCAN": 0.0}}, {"form": "B", "emptiest_N_site_before_it_was_emptied": {"height_A": 4.1, "neighbours_A": {"Zr": [2.16, 2.29, 2.29, 2.29, 2.34, 2.39]}, "next_atom_beyond_those_A": 3.17, "Voronoi_volume_A3": 12.1}, "nearest_atom_to_that_site_now_A": 2.31, "over_the_lowest_form_eV": {"r²SCAN": 0.08}}, {"form": "C", "emptiest_N_site_before_it_was_emptied": {"height_A": 1.07, "neighbours_A": {"Zr": [2.16, 2.23, 2.28, 2.29, 2.29]}, "next_atom_beyond_those_A": 3.14, "Voronoi_volume_A3": 14.9}, "nearest_atom_to_that_site_now_A": 2.17, "over_the_lowest_form_eV": {"r²SCAN": 0.12}}, {"form": "D", "emptiest_N_site_before_it_was_emptied": {"height_A": 3.07, "neighbours_A": {"Zr": [2.26, 2.28, 2.29, 2.3, 2.3, 2.3]}, "next_atom_beyond_those_A": 3.18, "Voronoi_volume_A3": 12.0}, "nearest_atom_to_that_site_now_A": 2.27, "over_the_lowest_form_eV": {"r²SCAN": 0.19}}, {"form": "E", "emptiest_N_site_before_it_was_emptied": {"height_A": 1.07, "neighbours_A": {"Zr": [2.16, 2.23, 2.28, 2.29, 2.29]}, "next_atom_beyond_those_A": 3.14, "Voronoi_volume_A3": 14.9}, "nearest_atom_to_that_site_now_A": 2.08, "host_atoms_well_off_their_sites": 1, "over_the_lowest_form_eV": {"r²SCAN": 1.58}}, {"form": "F", "emptiest_N_site_before_it_was_emptied": {"height_A": 1.07, "neighbours_A": {"Zr": [2.16, 2.23, 2.28, 2.29, 2.29]}, "next_atom_beyond_those_A": 3.14, "Voronoi_volume_A3": 14.9}, "nearest_atom_to_that_site_now_A": 2.07, "host_atoms_well_off_their_sites": 1, "over_the_lowest_form_eV": {"r²SCAN": 1.63}}, {"form": "G", "emptiest_N_site_before_it_was_emptied": {"height_A": 1.07, "neighbours_A": {"Zr": [2.16, 2.23, 2.28, 2.29, 2.29]}, "next_atom_beyond_those_A": 3.14, "Voronoi_volume_A3": 14.9}, "nearest_atom_to_that_site_now_A": 2.07, "host_atoms_well_off_their_sites": 1, "over_the_lowest_form_eV": {"r²SCAN": 1.76}}, {"form": "H", "emptiest_N_site_before_it_was_emptied": {"height_A": 2.1, "neighbours_A": {"Zr": [2.14, 2.2, 2.29, 2.29, 2.29]}, "next_atom_beyond_those_A": 3.16, "Voronoi_volume_A3": 15.7}, "nearest_atom_to_that_site_now_A": 2.15, "host_atoms_well_off_their_sites": 1, "over_the_lowest_form_eV": {"r²SCAN": 1.9}}], "main_hops": [{"hop": 1, "between_forms": ["F", "A"], "atoms_that_move_A": [["N", 2.19]], "N_at_the_top": {"height_A": 0.54, "neighbours_A": {"Zr": [1.97, 2.07, 2.08]}, "next_atom_beyond_those_A": 2.74, "Voronoi_volume_A3": 18.4, "Bader_charge_e": -1.75}, "top_over_its_two_ends_eV": {"r²SCAN": [0.29, 1.92]}, "top_over_the_lowest_form_eV": {"r²SCAN": 1.92}}, {"hop": 2, "between_forms": ["A", "H"], "atoms_that_move_A": [["N", 1.95]], "N_at_the_top": {"height_A": 0.85, "neighbours_A": {"Zr": [2.17, 2.21, 2.24]}, "next_atom_beyond_those_A": 2.73, "Voronoi_volume_A3": 19.2, "Bader_charge_e": -1.76, "moment_muB": -0.0}, "top_over_its_two_ends_eV": {"r²SCAN": [2.04, 0.14]}, "top_over_the_lowest_form_eV": {"r²SCAN": 2.04}}, {"hop": 3, "between_forms": ["C", "F"], "atoms_that_move_A": [["N", 2.22]], "N_at_the_top": {"height_A": 0.84, "neighbours_A": {"Zr": [2.05, 2.11]}, "next_atom_beyond_those_A": 2.87, "Voronoi_volume_A3": 18.9, "Bader_charge_e": -1.68}, "top_over_its_two_ends_eV": {"r²SCAN": [2.03, 0.52]}, "top_over_the_lowest_form_eV": {"r²SCAN": 2.15}}, {"hop": 4, "between_forms": ["H", "C"], "atoms_that_move_A": [["N", 2.27]], "N_at_the_top": {"height_A": 0.95, "neighbours_A": {"Zr": [2.2, 2.22, 2.41]}, "next_atom_beyond_those_A": 2.79, "Voronoi_volume_A3": 18.7, "Bader_charge_e": -1.74}, "top_over_its_two_ends_eV": {"r²SCAN": [0.42, 2.21]}, "top_over_the_lowest_form_eV": {"r²SCAN": 2.32}}], "lowest_route_along_[001]": {"hops_in_a_repeat": 4, "repeat_A": {"[001]": 4.59, "[1-20]": 0.0}, "highest_hop": 3, "migration_barrier_eV": {"r²SCAN": 2.15, "PBEsol": 2.06, "RPBE": 1.88}}, "lowest_route_along_[1-20]": {"hops_in_a_repeat": 4, "repeat_A": {"[001]": 2.29, "[1-20]": 5.13}, "highest_hop": 4, "migration_barrier_eV": {"r²SCAN": 2.32, "PBEsol": 2.31, "RPBE": 2.1}}}], "result": {"in the perfect crystal": {"migration_barrier_eV": {"r²SCAN": 3.51, "PBEsol": 3.62, "RPBE": 3.22}}, "along [001]": {"migration_barrier_eV": {"r²SCAN": 2.15, "PBEsol": 2.06, "RPBE": 1.88}}, "along [1-20]": {"migration_barrier_eV": {"r²SCAN": 2.32, "PBEsol": 2.31, "RPBE": 2.1}}, "segregation_energy_eV_negative_if_bound": {"r²SCAN": 0.05, "PBEsol": 0.12, "RPBE": 0.22}, "easiest_top_over_the_lowest_state_in_the_perfect_crystal_eV": {"r²SCAN": 2.2, "PBEsol": 2.18, "RPBE": 2.1}, "easiest_direction_less_the_perfect_crystal_eV": {"r²SCAN": -1.36, "PBEsol": -1.56, "RPBE": -1.34}, "agreement": "The methods agree on the sign. In r²SCAN, PBEsol and RPBE the migration barrier is lower along the boundary. They span 0.22 eV, or 14% of the largest.", "with_the_segregation_energy_counted": {"about": "That difference plus the segregation energy is the change in the activation energy of the flux that this defect carries, while it's dilute and in equilibrium with the perfect crystal. A strongly bound one soon fills its sites, and then gains less. Another defect may carry more.", "easiest_direction_less_the_perfect_crystal_eV": {"r²SCAN": -1.31, "PBEsol": -1.44, "RPBE": -1.12}, "agreement": "The methods agree on the sign. In r²SCAN, PBEsol and RPBE that flux has a lower activation energy along the boundary. They span 0.32 eV, or 22% of the largest."}, "log10_rates": {"about": "The common logarithm of (kT/h) exp(−E/kT), per second, with that migration barrier as E. The prefactor is assumed, and entropies and correlation are left out, so it may be off by a few powers of ten. It's for a defect that is already there.", "at_100_C": {"easiest direction": {"r²SCAN": -16.1, "PBEsol": -14.9, "RPBE": -12.5, "spread": 3.6}, "perfect crystal": {"r²SCAN": -34.5, "PBEsol": -36.0, "RPBE": -30.6, "spread": 5.4}}, "at_400_C": {"easiest direction": {"r²SCAN": -2.9, "PBEsol": -2.3, "RPBE": -0.9, "spread": 2.0}, "perfect crystal": {"r²SCAN": -13.1, "PBEsol": -14.0, "RPBE": -11.0, "spread": 3.0}}}}, "structures": {"of": "the N vacancy, at the boundary, relaxed in r²SCAN", "cell_A": [[6.8788, 5.1272, 0.0], [-6.8788, 5.1272, 0.0], [0.0, 0.0, 26.7479]], "boundary_at_z_A": 13.37, "symbols": "Zr Zr Zr Zr Zr Zr N N N N N N Zr Zr Zr Zr Zr Zr Zr Zr Zr Zr Zr Zr Zr Zr Zr Zr Zr Zr Zr Zr Zr Zr Zr Zr Zr Zr Zr Zr Zr Zr Zr Zr Zr Zr Zr Zr Zr Zr Zr Zr Zr Zr Zr Zr Zr Zr Zr Zr Zr Zr Zr Zr Zr Zr Zr Zr Zr Zr Zr Zr Zr Zr Zr Zr Zr Zr N N N N N N N N N N N N N N N N N N N N N N N N N N N N N N N N N N N N N N N N N N N N N N N N N N N N N N N N N N N N N N N N N", "lowest_form_A": [[2.29, 0.89, 1.09], [0.0, 0.89, 25.66], [0.0, 6.02, 1.09], [-2.29, 6.02, 25.66], [4.59, 6.02, 1.09], [2.29, 6.02, 25.66], [0.0, 0.93, 1.07], [2.29, 0.93, 25.68], [-2.29, 6.05, 1.07], [0.0, 6.05, 25.68], [2.29, 6.05, 1.07], [4.59, 6.05, 25.68], [2.29, 4.13, 2.18], [0.0, 2.13, 3.01], [2.29, 0.04, 4.14], [2.29, 3.05, 5.14], [0.0, 1.01, 6.18], [0.0, 4.11, 7.21], [2.29, 2.09, 8.27], [2.29, 5.08, 9.24], [0.0, 3.09, 10.36], [2.38, 1.02, 11.21], [2.28, 4.22, 12.29], [-0.0, 4.23, 14.46], [-0.0, 1.0, 15.52], [2.29, 3.0, 16.38], [-0.0, 5.08, 17.52], [0.0, 2.08, 18.5], [2.29, 4.11, 19.53], [2.29, 1.0, 20.58], [-0.0, 3.04, 21.61], [0.0, 0.04, 22.61], [2.29, 2.12, 23.74], [-0.0, 4.12, 24.57], [0.0, 9.26, 2.18], [-2.29, 7.25, 3.0], [0.0, 5.17, 4.14], [-0.0, 8.17, 5.14], [-2.29, 6.15, 6.16], [-2.29, 9.26, 7.21], [0.0, 7.23, 8.24], [-0.0, 10.27, 9.22], [-2.29, 8.18, 10.36], [0.0, 6.17, 11.23], [-0.0, 9.25, 12.31], [-2.29, 9.36, 14.46], [-2.29, 6.12, 15.55], [-0.0, 8.13, 16.39], [-2.29, 10.21, 17.51], [-2.29, 7.21, 18.5], [0.0, 9.24, 19.54], [-0.0, 6.13, 20.58], [-2.3, 8.16, 21.61], [-2.29, 5.16, 22.61], [-0.0, 7.25, 23.74], [-2.29, 9.25, 24.57], [4.58, 9.25, 2.18], [2.29, 7.25, 3.0], [4.59, 5.17, 4.14], [4.58, 8.17, 5.14], [2.29, 6.15, 6.16], [2.29, 9.26, 7.22], [4.59, 7.22, 8.27], [4.58, 10.21, 9.24], [2.29, 8.18, 10.36], [4.49, 6.15, 11.21], [4.59, 9.34, 12.3], [2.29, 9.36, 14.46], [2.29, 6.12, 15.55], [4.58, 8.12, 16.38], [2.29, 10.21, 17.51], [2.29, 7.21, 18.5], [4.59, 9.24, 19.53], [4.58, 6.13, 20.58], [2.29, 8.16, 21.61], [2.29, 5.16, 22.61], [4.59, 7.25, 23.74], [2.29, 9.25, 24.57], [0.0, 4.14, 2.11], [2.29, 2.03, 3.08], [0.0, 0.02, 4.1], [0.0, 3.09, 5.15], [2.3, 1.05, 6.22], [2.3, 4.1, 7.17], [-0.0, 2.07, 8.21], [-0.0, 5.14, 9.27], [2.3, 3.1, 10.31], [-0.0, 4.28, 12.31], [2.29, 4.2, 14.45], [2.29, 0.99, 15.47], [-0.0, 3.08, 16.43], [2.29, 5.11, 17.47], [2.29, 2.04, 18.52], [0.0, 4.08, 19.59], [-0.0, 1.03, 20.53], [2.29, 3.08, 21.6], [2.29, 0.01, 22.64], [-0.0, 2.03, 23.67], [2.29, 4.13, 24.65], [-2.29, 9.26, 2.11], [-0.0, 7.17, 3.08], [-2.29, 5.14, 4.1], [-2.3, 8.22, 5.15], [-0.0, 6.16, 6.21], [-0.0, 9.22, 7.18], [-2.29, 7.18, 8.22], [-2.31, 10.26, 9.27], [-0.0, 8.24, 10.27], [-2.29, 6.13, 11.26], [-2.27, 9.36, 12.3], [-0.0, 9.3, 14.47], [0.0, 6.11, 15.48], [-2.29, 8.22, 16.44], [-0.0, 10.24, 17.46], [-0.0, 7.16, 18.53], [-2.29, 9.22, 19.58], [-2.3, 6.16, 20.53], [-0.0, 8.21, 21.6], [0.0, 5.13, 22.65], [-2.29, 7.16, 23.67], [-0.0, 9.26, 24.64], [2.29, 9.26, 2.11], [4.59, 7.16, 3.08], [2.29, 5.14, 4.1], [2.3, 8.22, 5.15], [4.58, 6.17, 6.22], [4.58, 9.23, 7.17], [2.29, 7.18, 8.22], [2.3, 10.26, 9.27], [4.58, 8.23, 10.31], [2.29, 6.13, 11.26], [2.27, 9.36, 12.3], [4.59, 9.33, 14.45], [4.58, 6.12, 15.47], [2.29, 8.22, 16.43], [4.58, 10.24, 17.47], [4.59, 7.16, 18.52], [2.29, 9.22, 19.58], [2.29, 6.16, 20.53], [4.58, 8.21, 21.6], [4.59, 5.13, 22.65], [2.29, 7.16, 23.67], [4.58, 9.26, 24.65]], "top_of_the_easiest_route_A": [[2.29, 0.89, 1.09], [0.0, 0.89, 25.66], [0.0, 6.02, 1.09], [-2.29, 6.02, 25.66], [4.59, 6.02, 1.09], [2.29, 6.02, 25.66], [0.0, 0.93, 1.07], [2.29, 0.93, 25.68], [-2.29, 6.05, 1.07], [0.0, 6.05, 25.68], [2.29, 6.05, 1.07], [4.59, 6.05, 25.68], [2.29, 4.13, 2.2], [-0.0, 2.13, 3.02], [2.29, 0.05, 4.15], [2.29, 3.06, 5.15], [-0.01, 1.03, 6.18], [-0.01, 4.15, 7.24], [2.3, 2.12, 8.29], [2.26, 5.11, 9.28], [-0.03, 3.07, 10.35], [2.17, 1.09, 11.23], [2.4, 4.29, 12.28], [0.01, 4.2, 14.47], [0.01, 0.96, 15.53], [2.3, 2.97, 16.34], [-0.0, 5.06, 17.5], [0.01, 2.07, 18.48], [2.3, 4.09, 19.52], [2.3, 0.99, 20.57], [0.0, 3.03, 21.59], [0.0, 0.03, 22.6], [2.3, 2.12, 23.73], [0.0, 4.12, 24.56], [-0.0, 9.26, 2.2], [-2.3, 7.26, 3.02], [-0.0, 5.18, 4.15], [-0.0, 8.19, 5.16], [-2.3, 6.15, 6.18], [-2.29, 9.26, 7.23], [-0.02, 7.22, 8.3], [-0.0, 10.25, 9.23], [-2.29, 8.18, 10.4], [-0.0, 6.2, 11.31], [-0.02, 9.39, 12.29], [-2.29, 9.34, 14.47], [-2.26, 6.1, 15.4], [0.01, 8.09, 16.36], [-2.28, 10.19, 17.51], [-2.29, 7.18, 18.47], [0.0, 9.22, 19.52], [0.0, 6.12, 20.56], [-2.29, 8.15, 21.59], [-2.29, 5.16, 22.6], [0.0, 7.25, 23.74], [-2.29, 9.25, 24.56], [4.58, 9.26, 2.19], [2.29, 7.26, 3.02], [4.58, 5.18, 4.15], [4.58, 8.18, 5.16], [2.29, 6.16, 6.18], [2.28, 9.28, 7.23], [4.58, 7.26, 8.26], [4.59, 10.26, 9.22], [2.31, 8.2, 10.39], [4.61, 6.2, 11.19], [4.51, 9.56, 12.34], [2.29, 9.3, 14.47], [2.29, 6.09, 15.53], [4.59, 8.11, 16.36], [2.31, 10.2, 17.5], [2.3, 7.19, 18.5], [4.6, 9.22, 19.52], [4.59, 6.11, 20.57], [2.3, 8.16, 21.6], [2.3, 5.16, 22.6], [4.59, 7.25, 23.73], [2.29, 9.25, 24.56], [-0.0, 4.14, 2.12], [2.29, 2.04, 3.08], [-0.0, 0.03, 4.12], [-0.0, 3.11, 5.17], [2.28, 1.06, 6.23], [2.29, 4.12, 7.19], [-0.0, 2.08, 8.23], [0.01, 5.16, 9.26], [2.29, 3.13, 10.34], [-0.02, 1.01, 11.26], [2.31, 4.16, 14.42], [2.31, 0.96, 15.43], [0.01, 3.06, 16.4], [2.3, 5.09, 17.45], [2.31, 2.02, 18.5], [0.01, 4.07, 19.57], [0.01, 1.02, 20.51], [2.3, 3.07, 21.58], [2.3, -0.0, 22.64], [0.0, 2.03, 23.66], [2.29, 4.13, 24.64], [-2.29, 9.27, 2.12], [-0.0, 7.17, 3.08], [-2.3, 5.15, 4.11], [-2.3, 8.23, 5.16], [-0.0, 6.19, 6.24], [-0.0, 9.23, 7.18], [-2.3, 7.2, 8.22], [-2.31, 10.27, 9.29], [0.02, 8.24, 10.35], [-1.71, 6.36, 12.54], [-2.27, 9.43, 12.31], [-0.0, 9.29, 14.45], [0.01, 6.08, 15.45], [-2.28, 8.18, 16.42], [0.01, 10.22, 17.46], [0.0, 7.15, 18.5], [-2.29, 9.19, 19.57], [-2.29, 6.14, 20.51], [0.0, 8.2, 21.58], [0.0, 5.12, 22.64], [-2.29, 7.15, 23.66], [0.0, 9.26, 24.64], [2.29, 9.27, 2.12], [4.58, 7.17, 3.09], [2.29, 5.15, 4.12], [2.29, 8.23, 5.17], [4.57, 6.18, 6.24], [4.57, 9.25, 7.2], [2.28, 7.2, 8.24], [2.26, 10.3, 9.28], [4.57, 8.29, 10.35], [2.34, 6.2, 11.27], [2.27, 9.4, 12.32], [4.58, 9.21, 14.46], [4.59, 6.1, 15.45], [2.3, 8.18, 16.45], [4.59, 10.23, 17.42], [4.59, 7.15, 18.51], [2.3, 9.2, 19.56], [2.3, 6.14, 20.52], [4.59, 8.2, 21.58], [4.59, 5.12, 22.64], [2.3, 7.15, 23.66], [4.59, 9.26, 24.64]]}, "run_times": ["search for forms and paths on the learned potential PET-MAD (143 atoms): 1,679 s on 16 vCPUs (AMD EPYC).", "r²SCAN relaxations of forms, paths and saddles in the DFT code, 21 runs (127 to 143 atoms): 369 to 2,518 s each on 8 vCPUs (AMD EPYC, Intel Xeon).", "search for forms and paths on the learned potential PET-MAD, 9 runs (127 to 143 atoms): 2 to 426 s each on 8 vCPUs (AMD EPYC, Intel Xeon).", "r²SCAN single point, with a search for lower electronic states, in the DFT code, 16 runs (127 to 144 atoms): 31 to 92 s each on one H100.", "PBEsol stresses of the perfect crystal, for its lattice, in the DFT code (2 atoms): 11 s on 16 vCPUs (Intel Xeon).", "PBEsol single point, with a search for lower electronic states, in the DFT code, 7 runs (127 to 144 atoms): 19 to 28 s each on one H100.", "RPBE stresses of the perfect crystal, for its lattice, in the DFT code (2 atoms): 7 s on 16 vCPUs (AMD EPYC).", "RPBE single point, with a search for lower electronic states, in the DFT code, 7 runs (127 to 144 atoms): 22 to 32 s each on one H100.", "r²SCAN single point, with a search for lower electronic states, in the DFT code (128 atoms): 346 s on 16 vCPUs (AMD EPYC)."]}